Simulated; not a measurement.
{"subject": "Segregation of Pd to the Σ3 (112)[1-10] symmetric tilt boundary of Cu (fcc)", "series": ["Guests at the Σ3 (112)[1-10] symmetric tilt boundary of Cu (fcc), in which the guest changes", "Pd at the grain boundaries of Cu (fcc), in which the boundary changes", "Pd at the Σ3 (112)[1-10] symmetric tilt boundary of fcc metals, in which the host changes"], "method": "Plane-wave PAW r²SCAN, at a cutoff of 450 eV, with no spin–orbit coupling, zero-point energy or entropy. The periodic cell has 232 sites and one guest for every 0.63 nm² of the boundary, 8.0 Å from its images. Its size is fixed, and its second boundary, whose atoms are held, is 21.3 Å away. The learned potential PET-MAD proposed forms at the boundary from 25 starts. r²SCAN relaxed 7 of those forms, mostly the likeliest to be lowest. The perfect crystal, in a cell of 108 sites, was searched likewise. The starts had the guest both on sites and in holes, and an atom that it replaces goes to the perfect crystal. A guest beside a vacancy wasn't tried, and a large one may lie lower there. Relaxations ran to 0.015 eV/Å, looser than the program's default, on 6 k-points with a Gaussian smearing of 0.25 eV. Each energy is a single point on 21 k-points, at a smearing of 0.15 eV, with a search for lower electronic states, extrapolated to no smearing. In those the program solves a few k-points and interpolates to the rest, which isn't its default, and the search's trials take a coarser mesh. The other cells' meshes are about as dense. The other methods are such single points on r²SCAN's lowest structures, scaled to their own volume of Cu: PBEsol (360 eV, lengths × 0.9964) and RPBE (360 eV, lengths × 1.0269). Neighbours are an element's atoms up to 1.25 times as far as its nearest. A segregation energy is a form's energy less that of the guest's lowest form in the perfect crystal, so a negative one means that the boundary binds it. Whether the guest would dissolve or precipitate isn't tested.", "known_errors": "In our tests on 14 cases in metals, twice the area moved the lowest segregation energy by 0.04 eV on average (6% of the mean size, and at most 0.20 eV), and the change in the work of separation by 0.05 eV on average (5% of the mean size, and at most 0.39 eV). Harder searches on other potentials found a form over 0.05 eV lower, in the bulk or at the boundary, in none of 40 random cases, and on the faces in 1 of 40.", "lab_check": "This sort missed its lab check, of segregation energies in metals. Differences between guests' enthalpies in one metal were off by 0.43 eV, or 139% of their measured size. The median of three of our higher-energy boundaries stood for a polycrystal. Ours is the lowest site's energy at 0 K, while a measurement is made hot, and averages over many sites.", "clean_boundary": {"method": "r²SCAN", "crystal": "fcc", "sigma": 3, "disorientation_deg": 60.0, "energy_J_m2": 0.657, "excess_volume_A": 0.1, "work_of_separation_J_m2": 2.94, "roomiest_hole_radius_A": 1.91, "roomiest_hole_radius_in_the_bulk_A": 1.79, "repeat_in_coincidence_cells": 1, "found_by": "A search of 1,000 trials on interatomic potentials, ranked by the learned PET-MAD, varied the grains' slide, the boundary's number of atoms and its repeat, at the crystal's composition. r²SCAN relaxed the lowest candidates, and this is the lowest of those that ended soundly, or the simplest that ties with it."}, "in_the_perfect_crystal": [{"form": "in place of Cu", "r²SCAN": {"site_without_the_guest": {"neighbours": "12 Cu at a mean 2.53 Å", "Voronoi_volume_A3": 11.4}, "guest_to_neighbours_A": {"Cu": [2.57, 2.57, 2.57, 2.57, 2.57, 2.57, 2.57, 2.57, 2.57, 2.57, 2.57, 2.57]}, "guest_Voronoi_volume_A3": 12.0, "largest_move_of_the_host_A": 0.04, "guest_Bader_charge_e": -0.41}}], "at_the_boundary": [{"form": "in place of Cu, 3.2 Å from the plane", "such_places_per_nm2": 6.39, "r²SCAN": {"site_without_the_guest": {"neighbours": "13 Cu at a mean 2.61 Å", "Voronoi_volume_A3": 12.0}, "guest_to_neighbours_A": {"Cu": [2.51, 2.51, 2.53, 2.57, 2.57, 2.59, 2.59, 2.7, 2.71, 2.75, 2.75, 2.83, 2.86]}, "guest_Voronoi_volume_A3": 12.7, "largest_move_of_the_host_A": 0.12, "guest_Bader_charge_e": -0.37, "segregation_energy_eV": -0.14}}, {"form": "in place of Cu, 1.6 Å from the plane (the roomiest site)", "such_places_per_nm2": 6.39, "r²SCAN": {"site_without_the_guest": {"neighbours": "13 Cu at a mean 2.60 Å", "Voronoi_volume_A3": 12.1}, "guest_to_neighbours_A": {"Cu": [2.56, 2.56, 2.57, 2.57, 2.6, 2.6, 2.62, 2.62, 2.67, 2.67, 2.69, 2.78, 2.78]}, "guest_Voronoi_volume_A3": 12.6, "largest_move_of_the_host_A": 0.14, "guest_Bader_charge_e": -0.4, "segregation_energy_eV": -0.14}}, {"form": "in place of Cu, 0.9 Å from the plane", "such_places_per_nm2": 6.39, "r²SCAN": {"site_without_the_guest": {"neighbours": "12 Cu at a mean 2.58 Å", "Voronoi_volume_A3": 12.0}, "guest_to_neighbours_A": {"Cu": [2.52, 2.52, 2.52, 2.57, 2.57, 2.57, 2.57, 2.64, 2.76, 2.76, 2.86, 2.86, 3.01]}, "guest_Voronoi_volume_A3": 12.9, "largest_move_of_the_host_A": 0.15, "guest_Bader_charge_e": -0.36, "segregation_energy_eV": -0.13}}, {"form": "in place of Cu, 2.5 Å from the plane", "such_places_per_nm2": 6.39, "r²SCAN": {"site_without_the_guest": {"neighbours": "11 Cu at a mean 2.51 Å", "Voronoi_volume_A3": 11.7}, "guest_to_neighbours_A": {"Cu": [2.47, 2.53, 2.53, 2.57, 2.57, 2.58, 2.58, 2.58, 2.58, 2.61, 2.61]}, "guest_Voronoi_volume_A3": 12.5, "largest_move_of_the_host_A": 0.16, "guest_Bader_charge_e": -0.39, "segregation_energy_eV": -0.01}}, {"form": "in place of Cu, on the plane", "such_places_per_nm2": 6.39, "r²SCAN": {"site_without_the_guest": {"neighbours": "11 Cu at a mean 2.51 Å", "Voronoi_volume_A3": 11.7}, "guest_to_neighbours_A": {"Cu": [2.48, 2.53, 2.56, 2.56, 2.57, 2.57, 2.59, 2.59, 2.59, 2.59, 2.61]}, "guest_Voronoi_volume_A3": 12.5, "largest_move_of_the_host_A": 0.14, "guest_Bader_charge_e": -0.39, "segregation_energy_eV": 0.01}}, {"form": "in place of Cu, 3.2 Å from the plane", "such_places_per_nm2": 6.39, "r²SCAN": {"site_without_the_guest": {"neighbours": "12 Cu at a mean 2.52 Å", "Voronoi_volume_A3": 11.3}, "guest_to_neighbours_A": {"Cu": [2.53, 2.53, 2.54, 2.54, 2.56, 2.56, 2.56, 2.56, 2.58, 2.59, 2.59, 2.69]}, "guest_Voronoi_volume_A3": 12.0, "largest_move_of_the_host_A": 0.17, "guest_Bader_charge_e": -0.43, "segregation_energy_eV": 0.04}}, {"form": "in place of Cu, 0.9 Å from the plane (the tightest site)", "such_places_per_nm2": 6.39, "r²SCAN": {"site_without_the_guest": {"neighbours": "12 Cu at a mean 2.51 Å", "Voronoi_volume_A3": 11.0}, "guest_to_neighbours_A": {"Cu": [2.49, 2.49, 2.52, 2.52, 2.53, 2.53, 2.55, 2.55, 2.56, 2.56, 2.57, 2.77]}, "guest_Voronoi_volume_A3": 11.7, "largest_move_of_the_host_A": 0.28, "guest_Bader_charge_e": -0.43, "segregation_energy_eV": 0.19}}], "lowest_form": {"segregation_energy_eV": {"r²SCAN": -0.14, "PBEsol": -0.13, "RPBE": -0.1}, "agreement": "The methods agree on the sign. In r²SCAN, PBEsol and RPBE the boundary binds the guest. They span 0.04 eV, or 29% of the largest."}, "cohesion": {"method": "The cell is parted at the weakest cut that was found for the clean boundary (others may be as weak) by 13 Å of vacuum, with a dipole correction, and relaxed. The change in the work of separation is the guest's energy on the faces less that in its lowest form at the boundary (Rice and Wang's measure), so a positive one strengthens it and a negative one embrittles it. This is ideal brittle parting, with no plasticity, and it matters only as far as the guest gathers there. r²SCAN relaxed 4 of the potential's forms on the faces.", "lab_check": "This sort passed its lab check, of the sign of a guest's effect on cohesion in metals. Most of those measurements are loose, and the size of the change is unchecked.", "with_the_guest_in_its_lowest_form_on_or_just_under_either_face": {"form": "in place of Cu, 1.1 Å beneath the outermost plane of a face, though open to the vacuum", "r²SCAN": {"site_without_the_guest": {"neighbours": "10 Cu at a mean 2.53 Å", "Voronoi_volume_A3": 14.7}, "guest_to_neighbours_A": {"Cu": [2.51, 2.53, 2.53, 2.57, 2.57, 2.6, 2.6, 2.63, 2.65, 2.66]}, "largest_move_of_the_host_A": 0.14, "guest_Bader_charge_e": -0.4, "change_in_work_function_eV": 0.03, "segregation_energy_eV": -0.14}, "change_in_work_of_separation_eV_per_guest": {"r²SCAN": 0.0, "PBEsol": 0.02, "RPBE": 0.01}, "at_this_coverage": {"r²SCAN": {"J_m2": 0.0, "percent_of_the_clean_work": 0.0}}, "agreement": "In r²SCAN, PBEsol and RPBE the value is within 0.05 eV of zero."}, "with_the_guest_left_where_that_cut_finds_it": "That cut misses the guest, which stays 3.5 Å under a face."}, "structure": {"about": "The lowest form at the boundary, relaxed in r²SCAN, in Å, from the guest outwards. The boundary is normal to z.", "cell": [[5.057, 6.193, 0.0], [-5.057, 6.193, 0.0], [0.0, 0.0, 42.538]], "atoms": "Pd 0.00 0.00 0.00; Cu -1.29 -2.14 -0.25; Cu 1.29 -2.14 -0.25; Cu 0.00 2.21 -1.22; Cu -2.57 0.00 0.04; Cu 2.57 0.00 0.04; Cu -1.28 2.00 1.02; Cu 1.28 2.00 1.02; Cu -1.27 -0.08 2.39; Cu 1.27 -0.09 2.39; Cu -1.26 0.38 -2.41; Cu 1.27 0.38 -2.41; Cu 0.00 -2.16 1.83; Cu 0.00 -1.74 -2.27; Cu -2.51 2.15 -1.19; Cu 2.52 2.15 -1.19; Cu 0.00 1.95 3.20; Cu -2.52 -2.15 1.83; Cu 2.53 -2.15 1.83; Cu -2.52 -1.73 -2.28; Cu 2.53 -1.73 -2.28; Cu 0.00 -4.04 -1.19; Cu -1.26 4.11 -0.25; Cu 1.26 4.11 -0.25; Cu 0.00 4.04 1.83; Cu -1.26 2.61 -3.37; Cu 1.27 2.61 -3.36; Cu -3.79 -0.09 2.38; Cu -3.79 0.37 -2.36; Cu 3.80 -0.09 2.38; Cu 3.79 0.37 -2.36; Cu -2.53 1.95 3.21; Cu -1.26 -4.23 1.02; Cu 1.26 -4.23 1.02; Cu 2.53 1.95 3.21; Cu 0.01 -0.11 4.62; Cu -1.26 -1.25 -4.33; Cu 1.27 -1.25 -4.33; Cu -1.26 -2.17 3.97; Cu 1.27 -2.17 3.97; Cu 0.01 0.90 -4.78; Cu 0.00 4.47 -2.29; Cu -1.26 -3.60 -3.35; Cu 1.27 -3.59 -3.35; Cu -2.52 -0.11 4.62; Cu 2.53 -0.11 4.62; Cu 0.00 -4.24 3.21; Cu -2.52 0.89 -4.77; Cu 2.53 0.89 -4.77; Cu -1.26 4.02 3.96; Cu 1.27 4.02 3.96; Cu -1.26 1.94 5.39; Cu 1.27 1.94 5.39; Cu -3.78 -1.23 -4.33; Cu 3.80 -1.23 -4.33; Cu 0.00 -6.19 0.04; Cu 0.01 -2.18 6.13; Cu 0.01 -1.20 -6.45; Cu -1.26 2.92 -5.75; Cu 1.27 2.92 -5.75; Cu -1.26 -3.28 -5.74; Cu 1.27 -3.28 -5.74; Cu -1.26 -0.12 6.83; Cu 1.27 -0.12 6.83; Cu -2.52 -2.18 6.13; Cu -1.26 -4.25 5.39; Cu 1.27 -4.25 5.39; Cu 2.54 -2.18 6.13; Cu -2.52 -1.20 -6.45; Cu 2.53 -1.20 -6.45; Cu 0.00 -5.30 -4.77; Cu -1.26 0.85 -7.08; Cu 1.27 0.85 -7.08; Cu 0.01 4.01 6.13; Cu 0.01 6.08 4.62; Cu -3.78 -0.12 6.83; Cu 3.80 -0.12 6.83; Cu 0.01 1.94 7.58; Cu -3.79 0.85 -7.07; Cu 3.80 0.85 -7.07; Cu 0.01 5.00 -6.45; Cu -2.52 1.94 7.58; Cu 2.54 1.94 7.58; Cu 0.01 2.91 -7.91; Cu 0.01 -3.28 -7.90; Cu -1.26 -2.20 8.31; Cu 1.27 -2.20 8.31; Cu 0.01 -4.26 7.58; Cu -1.26 -1.21 -8.61; Cu 1.27 -1.21 -8.61; Cu -2.52 2.91 -7.91; Cu 2.54 2.91 -7.91; Cu 0.01 -0.13 9.02; Cu -1.25 4.00 8.31; Cu 1.27 4.00 8.31; Cu 0.01 0.84 -9.31; Cu -2.52 -0.13 9.02; Cu 2.54 -0.13 9.02; Cu -3.79 -1.21 -8.61; Cu 3.80 -1.21 -8.61; Cu -2.52 0.84 -9.30; Cu 2.54 0.84 -9.30; Cu -1.25 1.93 9.78; Cu 1.27 1.93 9.77; Cu -1.26 2.90 -10.08; Cu 1.27 2.90 -10.08; Cu -1.26 -3.29 -10.08; Cu 1.27 -3.29 -10.08; Cu 0.01 -2.20 10.49; Cu 0.01 -5.35 -9.30; Cu -1.25 -4.26 9.77; Cu 1.28 -4.27 9.77; Cu 0.01 -1.22 -10.79; Cu 0.01 6.06 9.02; Cu -2.52 -2.20 10.49; Cu 2.54 -2.20 10.49; Cu -2.52 -1.22 -10.79; Cu 2.54 -1.22 -10.79; Cu 0.01 3.99 10.49; Cu -1.25 -0.14 11.20; Cu 1.28 -0.14 11.20; Cu -1.25 0.84 -11.51; Cu 1.27 0.84 -11.51; Cu -3.78 -0.14 11.20; Cu 3.81 -0.14 11.20; Cu 0.01 4.97 -10.79; Cu 0.01 1.92 11.98; Cu -3.78 0.84 -11.51; Cu 3.80 0.84 -11.51; Cu -2.52 1.92 11.98; Cu 2.54 1.92 11.98; Cu 0.01 2.90 -12.27; Cu 0.01 -3.29 -12.27; Cu 0.01 -4.27 11.98; Cu -2.52 2.90 -12.27; Cu 2.54 2.90 -12.27; Cu -1.25 -2.21 12.67; Cu 1.28 -2.21 12.67; Cu -1.25 -1.23 -12.97; Cu 1.28 -1.23 -12.97; Cu -1.25 3.98 12.67; Cu 1.28 3.98 12.67; Cu 0.02 -0.14 13.38; Cu -3.78 -1.23 -12.97; Cu 3.80 -1.23 -12.97; Cu -2.51 -0.14 13.38; Cu 2.54 -0.14 13.38; Cu 0.01 0.83 -13.70; Cu -2.52 0.83 -13.70; Cu 2.54 0.83 -13.70; Cu -1.25 1.91 14.21; Cu 1.28 1.91 14.21; Cu 0.02 6.05 13.38; Cu 0.01 -5.36 -13.70; Cu -1.25 2.89 -14.46; Cu 1.28 2.89 -14.46; Cu -1.25 -3.30 -14.46; Cu 1.28 -3.30 -14.46; Cu -1.25 -4.28 14.21; Cu 1.28 -4.28 14.21; Cu 0.02 -2.23 14.83; Cu 0.01 -1.24 -15.15; Cu -2.51 -2.23 14.83; Cu 2.54 -2.23 14.83; Cu 0.02 3.96 14.83; Cu -2.51 -1.24 -15.15; Cu 2.54 -1.24 -15.15; Cu -1.25 -0.15 15.54; Cu 1.28 -0.15 15.54; Cu 0.01 4.95 -15.15; Cu -1.25 0.83 -15.89; Cu 1.28 0.83 -15.89; Cu -3.78 -0.15 15.54; Cu 3.81 -0.15 15.54; Cu -3.78 0.83 -15.89; Cu 3.81 0.83 -15.89; Cu 0.02 1.87 16.51; Cu -2.51 1.87 16.51; Cu 2.54 1.87 16.51; Cu 0.01 2.88 -16.67; Cu 0.01 -3.31 -16.67; Cu 0.02 -4.32 16.51; Cu -2.51 2.88 -16.67; Cu 2.54 2.88 -16.67; Cu -1.25 -2.20 16.95; Cu 1.28 -2.20 16.95; Cu -1.25 -1.25 -17.32; Cu 1.28 -1.25 -17.32; Cu -1.25 4.00 16.95; Cu 1.28 4.00 16.95; Cu -3.78 -1.25 -17.32; Cu 3.81 -1.25 -17.32; Cu -1.25 0.17 17.93; Cu 1.28 0.17 17.93; Cu 0.02 0.82 -18.08; Cu -2.51 0.82 -18.08; Cu 2.55 0.82 -18.08; Cu -3.78 0.17 17.93; Cu 3.81 0.17 17.93; Cu 0.02 -5.38 -18.08; Cu 0.02 -1.70 18.99; Cu -1.25 2.39 18.94; Cu 1.28 2.39 18.94; Cu -1.25 2.85 -18.92; Cu 1.28 2.85 -18.92; Cu -2.51 -1.70 18.99; Cu 2.54 -1.70 18.99; Cu -1.25 -3.34 -18.92; Cu 1.28 -3.34 -18.92; Cu -1.25 -3.80 18.94; Cu 1.28 -3.80 18.94; Cu 0.02 -1.28 -19.44; Cu 0.02 4.49 18.99; Cu -2.51 -1.28 -19.44; Cu 2.55 -1.28 -19.44; Cu 0.02 4.92 -19.44; Cu 0.02 0.57 20.09; Cu -2.51 0.57 20.09; Cu 2.55 0.57 20.09; Cu -1.24 0.77 -20.26; Cu 1.28 0.77 -20.26; Cu -3.77 0.77 -20.26; Cu 3.81 0.77 -20.26; Cu 0.02 -5.62 20.09; Cu -1.25 -1.37 21.02; Cu 1.28 -1.37 21.02; Cu -3.77 -1.37 21.02; Cu 3.81 -1.37 21.02; Cu 0.02 2.73 -21.24; Cu 0.02 -3.46 -21.24; Cu -2.51 2.73 -21.24; Cu 2.55 2.73 -21.24"}, "run_times": ["relaxations with the learned potential PET-MAD, which propose the guest's sites, 3 runs (108 to 232 atoms): 128 to 283 s each on 16 vCPUs (AMD EPYC, Intel Xeon).", "r²SCAN relaxation, 4 runs (108 to 109 atoms): 95 to 581 s each on 8 vCPUs (AMD EPYC, Intel Xeon).", "r²SCAN single point, with a search for lower electronic states, in the DFT code, 2 runs (108 atoms): 354 to 399 s each on 16 vCPUs (AMD EPYC).", "PBEsol stresses of the perfect crystal, for its lattice, in the DFT code (1 atoms): 4 s on 16 vCPUs (AMD EPYC).", "PBEsol single point, with a search for lower electronic states, in the DFT code, 2 runs (108 atoms): 319 to 755 s each on 8 vCPUs (AMD EPYC, AMD EPYC 9755).", "RPBE stresses of the perfect crystal, for its lattice, in the DFT code (1 atoms): 5 s on 16 vCPUs (AMD EPYC).", "RPBE single point, with a search for lower electronic states, in the DFT code, 2 runs (108 atoms): 466 to 731 s each on 8 vCPUs (AMD EPYC, Intel Xeon).", "r²SCAN relaxation, 9 runs (232 atoms): 274 to 1,099 s each on 16 vCPUs (AMD EPYC, Intel Xeon).", "r²SCAN single point, with a search for lower electronic states, in the DFT code, 2 runs (232 atoms): 106 to 165 s each on one H200.", "r²SCAN single point, with a search for lower electronic states, in the DFT code, 7 runs (232 atoms): 1,302 to 4,477 s each on 32 vCPUs (AMD EPYC, Intel Xeon).", "PBEsol single point, with a search for lower electronic states, in the DFT code, 4 runs (232 atoms): 46 to 60 s each on one H100.", "PBEsol single point, with a search for lower electronic states, in the DFT code (232 atoms): 39 s on one H200.", "RPBE single point, with a search for lower electronic states, in the DFT code, 3 runs (232 atoms): 46 to 62 s each on one H100.", "RPBE single point, with a search for lower electronic states, in the DFT code, 2 runs (232 atoms): 42 to 58 s each on one H200.", "r²SCAN relaxation (232 atoms): 22 s on one H200.", "r²SCAN relaxation, 5 runs (232 atoms): 18 to 29 s each on one H100.", "r²SCAN single point, with a search for lower electronic states, in the DFT code, 3 runs (232 atoms): 162 to 168 s each on one H100."]}